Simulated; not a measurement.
{"property": "nucleation of a metal on a surface: a small cluster, flat against heaped", "metal": "Ag", "atoms": 4, "substrate": "Si(100)-(2×1), with one H on each dimer atom", "series": ["Ag clusters on Si(100)-(2×1), with one H on each dimer atom, by the number of atoms", "Clusters of 4 atoms on Si(100)-(2×1), with one H on each dimer atom, by the metal", "Clusters of 4 Ag atoms, by the substrate"], "slab": "The slab was cut from the bulk crystal, with 7 atomic layers and an H-capped back. The lowest 2 layers and their H are held. Its cell has 80 atoms. This is the flat monohydride, whereas a wafer that was last cleaned in HF is rougher and richer in H.", "method": "Plane-wave PAW DFT, with a dipole correction, a 2×2 k-mesh shifted off Γ and 0.03 eV of Gaussian smearing, from which the energies are extrapolated to none. r²SCAN+rVV10 (cutoff 510 eV) chose the structures. PBEsol (510 eV) and rev-vdW-DF2 (510 eV) relaxed those again wherever they give a value, with no wider search. All are on r²SCAN+rVV10's lattice. HSE06+D3(BJ) (510 eV) gives single points on r²SCAN+rVV10's structures. In the DFT code each final energy had a search for lower electronic states with collinear spins, which doesn't try every magnetic order. There is no spin–orbit, zero-point or thermal term, and no vibrations were calculated. The free atom is in each method's lowest state, which needn't be the real atom's.", "search": "The learned potentials PET-MAD-S v1.6.0 and PET-OMat-S v1.0.0 (with D3) and a third one relaxed 450 random, grown and altered starts, and any that split or came within 4.3 Å of its periodic image was dropped. r²SCAN+rVV10 at 450 eV on a 1×1 k-mesh shifted off Γ began to relax 21 of their low structures, and went on with 9, of which 4 had the full settings. A potential also chose some of the relaxations' steps, but every structure here ends on DFT's own forces (at most 0.06 eV/Å, or 0.08 in the other relaxed methods).", "definitions": "A cluster is heaped if an atom sits on top of others, or stands over 1.2 Å above one and clearly further from the slab, so an upright one counts. Any other is called flat, and can be tilted, puckered or even three-dimensional. Either may be a saddle. One under which a bond of the slab has parted counts apart, as reacted. Reactions, alloying and defects weren't searched for. But for their difference, the energies are of the lower of flat and heaped, and a positive binding is a gain.", "known_errors": "This method missed our own marks against measurements. In r²SCAN+rVV10, dimers' binding on metals had a median error of 47% (0.09 eV; always guessing the measured median gives 34%), too strong in 6 of 14, with the right sign in 10 of 11 changes over 0.1 eV. Lone atoms' binding, nearly all on metals, had a median error of 26% (0.53 eV; always guessing the measured median gives 15%), too strong in 21 of 26, with the right sign in 48 of 62 changes over 0.1 eV. Whether the flat cluster of six is the lower gave the observed wetting in 50 of 59 pairs, and wrongly said 'wets' in 9 and 'does not wet' in 0, while guessing that metals alone are wetted gets 50. No nitride, silica or passivated face was among these. A search of twice the effort from another seed, on 25 random pairs of this sort, ended over 0.1 eV lower for 8 of 129 structures and as much higher for 1 (by at most 1.2 eV, or 11% of that one's binding against free atoms). It found 6 forms that the first hadn't, and missed 3. With a denser mesh (and a metal one layer thicker) or a wider sheet, the binding per atom of 12 clusters of four against free atoms moved by at most 0.09 eV (2%). Heaped less flat moved by at most 0.11 eV (10% of its mean size), but for one case whose new search missed the lowest heap, by 2.0 eV.", "doubts": ["Some of these results are doubtful; see the notes after them."], "note": "Its flat form's atoms differ in height by 0.9 Å, so that form isn't a level layer.", "energies_eV": {"heaped less flat, for the whole cluster (positive if flat is lower)": {"r²SCAN+rVV10": 0.14, "PBEsol": 0.33, "rev-vdW-DF2": 0.03, "HSE06+D3(BJ)": 0.07}, "binding per atom, against lone adatoms": {"r²SCAN+rVV10": 0.61, "PBEsol": 0.45, "rev-vdW-DF2": 0.57, "HSE06+D3(BJ)": 0.6}, "binding of the last atom, against a lone adatom": {"r²SCAN+rVV10": 1.11, "PBEsol": 0.83, "rev-vdW-DF2": 1.03}, "energy per atom over the bulk metal": {"r²SCAN+rVV10": 1.36, "PBEsol": 1.13, "rev-vdW-DF2": 1.2}, "binding per atom, against free atoms": {"r²SCAN+rVV10": 1.81, "PBEsol": 1.96, "rev-vdW-DF2": 1.57, "HSE06+D3(BJ)": 1.68}, "binding against two clusters, of 2 and 2 atoms": {"r²SCAN+rVV10": 0.87, "PBEsol": 0.8, "rev-vdW-DF2": 0.68, "HSE06+D3(BJ)": 0.8}}, "agreement_on_the_sign": {"heaped less flat, for the whole cluster (positive if flat is lower)": "too close to tell, as a value is within 0.05 eV of zero", "binding per atom, against lone adatoms": "all 4 methods agree"}, "reacted_over_the_lowest_intact_in_r²SCAN+rVV10_eV": -0.49, "structures_in_r²SCAN+rVV10": {"surface_cell_ang": [[10.87, 0.0], [0.0, 10.87]], "flat": {"shape": "planar", "raised_atoms": 0, "distances_between_neighbours_ang": [2.61, 2.64, 2.67, 2.7], "each_atom's_nearest_in_the_slab_ang": ["H 1.91, Si 2.60, Si 2.86", "H 2.13", "H 2.06, H 2.28, Si 2.68, Si 2.69, Si 2.83", "H 2.69, Si 2.69, H 2.75, Si 2.77, Si 2.97, Si 3.05"], "heights_over_the_clean_slab's_highest_atom_but_H_ang": [1.51, 1.59, 1.41, 0.68], "largest_move_of_a_slab_atom_but_H_ang": 0.16, "bader_charge_e": -0.02, "atoms'_Hirshfeld_moments_muB": [0.0, 0.0, 0.0, 0.0], "moment_of_the_cell_muB": 0.0, "highest_filled_and_lowest_empty_level_on_the_mesh_from_the_vacuum_eV": [-4.23, -3.58], "binding_within_the_cluster_lifted_off_and_frozen_eV": 4.68, "binding_of_that_frozen_cluster_to_the_slab_eV": 2.57, "distance_to_its_periodic_image_ang": 7.1, "atoms_from_its_middle_ang": ["Ag 2.24 0.62 0.21", "Ag -0.16 -0.60 0.30", "Ag 0.07 2.05 0.11", "Ag -2.15 -2.08 -0.62"], "nearest_slab_atoms_ang": ["H 4.14 0.86 0.15", "H 0.78 3.99 0.13", "H 1.31 -2.14 0.21", "H -2.11 1.38 0.20", "Si 4.32 0.47 -1.35", "Si -0.47 2.42 -2.49", "H -4.68 -1.63 0.14", "Si -3.10 -0.32 -2.42", "Si 0.45 4.29 -1.34", "H -1.64 -4.67 0.14", "Si -0.32 -3.10 -2.43", "Si -2.36 1.60 -1.28", "Si 2.41 -0.45 -2.43", "Si 1.58 -2.34 -1.27", "Si -4.93 -1.27 -1.29", "Si -1.27 -4.92 -1.29", "Si -1.70 -1.70 -3.78"]}, "heaped": {"shape": "planar", "raised_atoms": 2, "distances_between_neighbours_ang": [2.63, 2.7, 2.73, 2.74, 2.82], "each_atom's_nearest_in_the_slab_ang": ["H 2.69, H 2.70", "H 2.35, H 2.37", "Si 2.61, Si 2.62, Si 2.68, Si 2.94, Si 2.95", "Si 2.75, Si 2.75, H 2.97, H 2.97"], "heights_over_the_clean_slab's_highest_atom_but_H_ang": [2.53, 1.81, -0.02, 0.74], "largest_move_of_a_slab_atom_but_H_ang": 0.2, "bader_charge_e": 0.0, "atoms'_Hirshfeld_moments_muB": [0.0, 0.0, 0.0, 0.0], "moment_of_the_cell_muB": 0.0, "highest_filled_and_lowest_empty_level_on_the_mesh_from_the_vacuum_eV": [-4.08, -3.42], "binding_within_the_cluster_lifted_off_and_frozen_eV": 5.0, "binding_of_that_frozen_cluster_to_the_slab_eV": 2.12, "distance_to_its_periodic_image_ang": 8.3, "atoms_from_its_middle_ang": ["Ag 0.22 0.21 1.26", "Ag -1.65 -1.64 0.55", "Ag -0.25 -0.24 -1.28", "Ag 1.68 1.68 -0.53"], "nearest_slab_atoms_ang": ["H -3.87 -0.94 0.16", "H -0.94 -3.87 0.16", "Si -2.50 0.42 -2.42", "Si 0.42 -2.51 -2.42", "Si -1.01 -1.01 -3.73", "H 2.08 -1.44 0.23", "H -1.44 2.08 0.23", "Si 3.08 0.23 -2.40", "Si 0.23 3.07 -2.40", "Si -1.68 2.32 -1.22", "Si 2.33 -1.68 -1.22", "H 1.59 4.56 0.17", "H 4.57 1.59 0.17", "Si 1.67 1.67 -3.71", "Si 1.18 4.88 -1.23", "Si 4.89 1.18 -1.23", "Si -4.29 -0.54 -1.24", "Si -0.54 -4.29 -1.24"]}, "reacted": {"shape": "planar", "distances_between_neighbours_ang": [2.61, 2.66, 2.74, 2.82], "each_atom's_nearest_in_the_slab_ang": ["H 1.74, H 2.00, Si 2.60, Si 2.66", "H 1.99, Si 2.59, Si 2.70, Si 2.71", "H 1.80, Si 2.52", "H 2.10, Si 2.71, Si 2.74, Si 3.07"], "heights_over_the_clean_slab's_highest_atom_but_H_ang": [1.24, 1.39, 1.83, 1.42], "slab_bonds_parted": {"H–Si": 1}, "largest_move_of_a_slab_atom_but_H_ang": 0.2, "bader_charge_e": 0.27, "atoms'_Hirshfeld_moments_muB": [0.0, 0.0, 0.0, 0.0], "moment_of_the_cell_muB": 0.0, "highest_filled_and_lowest_empty_level_on_the_mesh_from_the_vacuum_eV": [-4.48, -3.72], "distance_to_its_periodic_image_ang": 6.1, "atoms_from_its_middle_ang": ["Ag -2.58 -1.10 -0.23", "Ag 2.34 0.33 -0.08", "Ag 0.09 -1.01 0.36", "Ag 0.16 1.78 -0.05"], "nearest_slab_atoms_ang": ["H -1.46 -1.71 0.95", "H 4.20 1.02 -0.05", "H -4.55 -1.41 -0.08", "H -1.93 1.58 0.01", "H 1.03 4.12 -0.04", "Si 1.72 -2.03 -1.27", "Si 4.44 0.70 -1.55", "Si -4.82 -1.05 -1.56", "Si -2.92 -0.10 -2.67", "Si 2.60 -0.32 -2.69", "Si -2.14 1.81 -1.48", "Si -0.22 2.62 -2.63", "Si 0.67 4.46 -1.46"]}}, "states_in_HSE06+D3(BJ)": {"flat": {"moment_of_the_cell_muB": 0.0, "highest_filled_and_lowest_empty_level_on_the_mesh_from_the_vacuum_eV": [-4.22, -3.37]}, "heaped": {"moment_of_the_cell_muB": 0.0, "highest_filled_and_lowest_empty_level_on_the_mesh_from_the_vacuum_eV": [-4.05, -3.19]}, "clean slab": {"band_edges_from_the_vacuum_on_a_2x2_mesh_through_Gamma_eV": [-5.43, -3.59]}, "D3's_part_of_heaped_less_flat_which_can_jump_with_coordination_eV": 0.0}, "lone_adatom": {"binding_against_the_free_atom_eV": {"r²SCAN+rVV10": 1.2, "PBEsol": 1.51, "rev-vdW-DF2": 1.0, "HSE06+D3(BJ)": 1.08}, "in_r²SCAN+rVV10": {"each_atom's_nearest_in_the_slab_ang": ["Si 2.73, Si 2.74, Si 2.85, Si 2.85, H 2.91, H 2.91"], "heights_over_the_clean_slab's_highest_atom_but_H_ang": [-0.35], "largest_move_of_a_slab_atom_but_H_ang": 0.09, "bader_charge_e": 0.02, "atoms'_Hirshfeld_moments_muB": [0.2], "moment_of_the_cell_muB": 1.0, "highest_filled_and_lowest_empty_level_on_the_mesh_from_the_vacuum_eV": [-3.82, -3.69]}}, "free_atom's_unpaired_electrons": {"r²SCAN+rVV10": 1.0, "PBEsol": 1.0, "rev-vdW-DF2": 1.0, "HSE06+D3(BJ)": 1.0}, "bulk_metal_cohesive_energy_eV": {"r²SCAN+rVV10": 3.17, "PBEsol": 3.09, "rev-vdW-DF2": 2.77}, "clean_slab_in_r²SCAN+rVV10": {"band_edges_from_the_vacuum_on_a_2x2_mesh_through_Gamma_eV": [-5.19, -3.77]}, "other_runs": "Those of the lone adatom, the clean slab and the other references are in this pair's record of two atoms, and each smaller cluster's in its own.", "notes_on_the_results": {"doubts": ["With 4 Ag a reacted structure lies lower in r²SCAN+rVV10, so the intact ones that the energies use are only metastable."]}, "run_times": ["relaxations with a learned potential, and not DFT, 5 runs (84 atoms): 1 to 18 s each on one shared H100.", "search for a cluster's structures on the learned potential PET-MAD-S v1.6.0 (84 atoms): 323 s on 8 vCPUs (Intel Xeon).", "search for a cluster's structures on the learned potential PET-OMat-S v1.0.0 (84 atoms): 243 s on 8 vCPUs (AMD EPYC).", "r²SCAN+rVV10 points of a first look at a cluster, in the DFT code, 10 runs (84 atoms): 51 to 257 s each on 8 vCPUs (AMD EPYC, AMD EPYC 9755, Intel Xeon).", "r²SCAN+rVV10 points of a first look at a cluster (first steps chosen on PET-MAD-S v1.6.0, corrected to them), in the DFT code, 4 runs (84 atoms): 70 to 284 s each on 8 vCPUs (AMD EPYC, AMD EPYC 9755, Intel Xeon).", "r²SCAN+rVV10 points of a first look at a cluster (first steps chosen on PET-OMat-S v1.0.0, corrected to them), in the DFT code, 7 runs (84 atoms): 63 to 299 s each on 8 vCPUs (AMD EPYC, AMD EPYC 9755, Intel Xeon).", "r²SCAN+rVV10 points that relax a cluster (first steps chosen on PET-OMat-S v1.0.0, corrected to them), in the DFT code, 3 runs (84 atoms): 22 to 27 s each on 8 vCPUs (AMD EPYC, AMD EPYC 9755).", "r²SCAN+rVV10 points that relax a cluster (first steps chosen on PET-MAD-S v1.6.0, corrected to them), in the DFT code (84 atoms): 23 s on 8 vCPUs (AMD EPYC 9755).", "r²SCAN+rVV10 points that relax a cluster, in the DFT code, 5 runs (84 atoms): 44 to 151 s each on 8 vCPUs (AMD EPYC, AMD EPYC 9755, Intel Xeon).", "r²SCAN+rVV10 points that relax a cluster, with the search for lower states (first steps chosen on PET-OMat-S v1.0.0, corrected to them), in the DFT code (84 atoms): 388 s on 16 vCPUs (Intel Xeon).", "r²SCAN+rVV10 points that relax a cluster, with the search for lower states (first steps chosen on PET-MAD-S v1.6.0, corrected to them), in the DFT code (84 atoms): 353 s on 16 vCPUs (Intel Xeon 6975P-C).", "r²SCAN+rVV10 points that relax a cluster, with the search for lower states, in the DFT code, 2 runs (84 atoms): 158 to 822 s each on 16 vCPUs (AMD EPYC, Intel Xeon).", "PBEsol points that relax a cluster, with the search for lower states (first steps chosen on PET-MAD-S v1.6.0, corrected to them), in the DFT code (84 atoms): 140 s on 16 vCPUs (AMD EPYC 9755).", "rev-vdW-DF2 points that relax a cluster, with the search for lower states (first steps chosen on PET-MAD-S v1.6.0, corrected to them), in the DFT code (84 atoms): 138 s on 16 vCPUs (Intel Xeon).", "HSE06+D3(BJ) single point of a cluster on its slab, with the search for lower states, in the DFT code, 2 runs (84 atoms): 37 to 44 s each on one H100.", "r²SCAN+rVV10 single points of a cluster lifted off its slab, with the search for lower states, in the DFT code, 2 runs (4 atoms): 35 to 91 s each on 8 vCPUs (AMD EPYC 9755).", "PBEsol points that relax a cluster, with the search for lower states, in the DFT code (84 atoms): 362 s on 16 vCPUs (Intel Xeon).", "rev-vdW-DF2 points that relax a cluster, with the search for lower states, in the DFT code (84 atoms): 333 s on 16 vCPUs (Intel Xeon)."]}